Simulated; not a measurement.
{"formula": "RbAsS3", "space_group": "P2_1", "property": "orbital make-up of the electronic states", "method": {"name": "r²SCAN+rVV10, with Löwdin's projections of the states", "program": "our DFT code", "known_error": "In our tests on 61 crystals, our DFT code and VASP agreed within 0.05 eV on a centre and 1 point on a share nine times in ten, but another choice of orbitals often changes a share by 10 to 60% of itself, and typically moves a centre by 0.1 eV, or by 0.3 for an early metal's d and 0.7 for a metal's p."}, "notes": ["Our DFT code projects the states on free atoms' orbitals, made orthogonal by Löwdin's method, and our own script averages over energy, so counts and shares are approximate.", "A shell's centre is the mean energy of the middle 80% of its filled states, over all its element's atoms, and its marks are the means around their 10% and 90% points. Its count includes its share of the bonds, so a formally empty shell has one too.", "Energies are from the valence-band top, and states are counted down to −17 eV. A shell may have gaps between its marks, so its centre is a mean and needn't be a level. Weight in a distant band can pull a mark far out, and the centre too.", "The shares of the highest filled and the lowest empty state are means over any states that are degenerate with them. Those within 0.3 eV can differ, since a flatter band nearby can outweigh that state.", "The rest of the states lies in shells that aren't named, such as most elements' outer s, or in no orbital, as between the atoms. Most metals' empty p shells aren't projected on, so their neighbours' counts and shares take in part of that weight.", "These states are calculated without spin–orbit coupling, which would split Rb 4p.", "The remaining notes are on the crystal's structure and ground state.", "The gap in r²SCAN+rVV10 is typically 20 to 30% too narrow, by our tests."], "caution": "The crystal's structure or ground state is in some doubt; see the notes after the results.", "structure": {"cell": {"a": 4.65, "b": 7.458, "c": 8.001, "beta": 99.18}, "sites": [["Rb", "2a", 0.06, 0, 0.1898], ["As", "2a", 0.2794, 0.0367, 0.7567], ["S", "2a", 0.0965, 0.3916, 0.4225], ["S", "2a", 0.4055, 0.5874, 0.445], ["S", "2a", 0.4841, 0.8241, 0.9103]], "relaxed_in": "r²SCAN+rVV10", "starting_structure": "a guess, made by putting other elements into another crystal's structure, and relaxing or resizing it with learned potentials"}, "values": {"filled_shells": {"Rb 4p": {"electrons_per_atom": 6.0, "centre_eV": -10.27, "lower_mark_eV": -10.4, "upper_mark_eV": -10.2}, "As 4s": {"electrons_per_atom": 1.7, "centre_eV": -10.27, "lower_mark_eV": -14.6, "upper_mark_eV": -2.7}, "As 4p": {"electrons_per_atom": 2.9, "centre_eV": null, "lower_mark_eV": null, "upper_mark_eV": -1.0}, "S 3p": {"electrons_per_atom": 4.5, "centre_eV": -2.68, "lower_mark_eV": -7.1, "upper_mark_eV": -0.5}}, "shares_within_0.3_eV_of_the_valence_band_top_percent": {"S 3p": 83, "As 4p": 10, "As 4s": 3, "the rest": 3}, "shares_within_0.3_eV_of_the_conduction_band_bottom_percent": {"S 3p": 44, "As 4p": 35, "As 4s": 3, "the rest": 19}, "shares_of_the_highest_filled_state_percent": {"S 3p": 81, "As 4p": 12, "As 4s": 4, "the rest": 3}, "shares_of_the_lowest_empty_state_percent": {"S 3p": 42, "As 4p": 34, "As 4s": 4, "the rest": 20}}, "ground_state": {"method": "r²SCAN+rVV10", "program": "our DFT code", "energy_above_hull_meV_per_atom": 0, "magnetic_order": "none"}, "notes_on_the_results": {"notes": ["Part of As 4p lies far down, among the s bands, which pull its lower mark down to −11.6 eV, and can pull its centre too, which comes out at −4.13 eV, so neither is given as a value.", "The highest energy at which Rb 4p holds most of the states is −10.12 eV, and the next band begins 0.75 eV above that.", "The remaining notes are on the crystal's structure and ground state.", "Learned potentials relaxed some other structures of this formula and put them higher, and DFT didn't calculate them, so one may still be lower."]}, "run_times": {"this_property": ["Our DFT code, r²SCAN+rVV10 single point with density of states (10 atoms, 96 k-points, 672-point k-mesh for the density of states): 73 s on 16 vCPUs (Intel Xeon)."]}}